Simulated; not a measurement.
{"material": "P-4m2 HgCdTe₂(100) [zincblende (110)] on Pnma YScO₃(001)", "family": "junctions of semiconductors and insulators", "design": {"substrate": "YScO3", "film": "HgCdTe2", "fit": 1}, "method": "One abrupt interface between two stoichiometric slabs in vacuum, at 0 K, with the film strained to the substrate. Indices are on the axes of each space group's standard setting. Each crystal was relaxed beforehand in r²SCAN+rVV10 in VASP. The learned potential PET-MAD ranked its faces and endings, and with D3 chose the arrangement, and but for magnetic metals and some other magnets set the film's thinning and inner displacements and each slab's far face, which DFT holds as they are. r²SCAN+rVV10 in our DFT code (PAW, 480 eV, dipole correction) relaxed up to 6 Å on each side of the interface, and the same atoms of each slab alone, for up to three pairs of endings. The values are those of the pair with the highest work of separation less the cost of its two cuts, which is the potential's less what the bare slabs gain in DFT. Band edges are those of the unstrained bulk crystals in HSE06, plus any spin–orbit shift from r²SCAN in VASP, lined up by the atoms' potentials in each slab's middle, and followed to the interface along any field there.", "check_against_measurements": {"summary": "The valence offsets were compared with published measurements on 103 pairs, whatever face was measured, and the conduction offsets on 40, many of them derived from measured gaps. They were 0.91 and 0.93 eV off (root mean square). Half of the valence offsets were within 0.38 eV, but 19 missed by over 1 eV, and the worst by 3.9 eV. Sorted afterwards, those with a face that is said to be made neutral by a partly filled plane, or with a warning of a field, did no better than predicting no change, and those with a gap of over 6 eV were about 1.2 eV off. The work and the dipole are unchecked. About a fifth of the library was added after this comparison: most of its magnets, ordered alloys and semimetals, every crystal of over 24 atoms, and those with Pr, Nd or a noble gas.", "properties": {"valence offset": {"bar": "missed, with a mean error in a change of 0.92 eV, against a bar of 0.35 and 1.76 for predicting no change", "least_change_taken_as_resolved": "0.95 eV"}, "conduction offset": {"bar": "missed, with a mean error in a change of 0.70 eV, against a bar of 0.35 and 1.42 for predicting no change", "least_change_taken_as_resolved": "0.95 eV"}}}, "warnings": ["Spin–orbit coupling may close or invert HgCdTe₂'s gap, which these edges don't allow for, so they may be out by a few tenths of an eV.", "Under this face, HgCdTe₂'s ordered cell has planes with unlike shares of Hg and Cd, where a random alloy's are alike. So its bare levels and the values belong to this ordering and ending, and needn't be the alloy's.", "HgCdTe₂ is a small ordered cell, which stands for a crystal whose mixed atoms are usually disordered. Its gap and band edges may differ from a random one's by a few tenths of an eV.", "Nothing tests how far the two crystals would react in time, or whether this interface could be grown. Other faces, endings or oxygen contents can give very different values."], "substrate": {"formula": "YScO3", "space_group": "Pnma", "lattice_lengths_A": [5.715, 7.888, 5.417], "face": "(001)", "cells_in_the_ending": 1, "outer_planes_before_relaxing": "O₂, O at 0.3 Å, Y₂Sc₂ at 1.0 Å, O at 1.7 Å", "on_the_relaxed_bare_face": "each element's outermost atom lies at a depth of 0.0 Å for O, 0.5 Å for Y and 0.8 Å for Sc", "hse06_gap_eV": 6.3, "r2scan_rvv10_gap_without_spin_orbit_coupling_eV": 5.03, "spin_orbit_coupling_included": true, "bare_ionisation_energy_eV": 6.75, "bare_electron_affinity_eV": 0.45}, "film": {"formula": "HgCdTe2", "space_group": "P-4m2", "lattice_lengths_A": [4.609, 4.609, 6.555], "face": "(100)", "cells_in_the_ending": 1, "outer_planes_before_relaxing": "CdTe, HgTe at 2.3 Å", "on_the_relaxed_bare_face": "each element's outermost atom lies at a depth of 0.0 Å for Te, 0.8 Å for Cd and 2.4 Å for Hg", "note": "The lattice lengths are the unstrained crystal's, and the bare levels the strained film's.", "hse06_gap_eV": 0.43, "r2scan_rvv10_gap_without_spin_orbit_coupling_eV": 0.29, "spin_orbit_coupling_included": true, "bare_ionisation_energy_eV": 5.09, "bare_electron_affinity_eV": 4.66}, "fit": "3 cells of HgCdTe₂(100) on 2 of YScO₃(001), with [011] along [010], in 90.2 Å² and 200 atoms; the film is strained by +1.1% and −1.6% in the plane and +0.5% along its normal", "values": {"valence_offset_eV": 2.22, "conduction_offset_eV": -3.65, "work_of_separation_J_per_m2": 0.63, "shortest_distance_across_A": 2.22, "interface_dipole_eV": 0.56, "alignment": "straddling (type I), with the lower conduction edge in HgCdTe₂ and the higher valence edge in HgCdTe₂"}, "standard_errors": {}, "definitions": {"valence_offset_eV": "The film's valence edge less the substrate's.", "conduction_offset_eV": "The film's conduction edge less the substrate's.", "work_of_separation_J_per_m2": "The energy to part the interface into two relaxed slabs, with the film still strained.", "shortest_distance_across_A": "The shortest distance between an atom of the substrate and one of the film.", "interface_dipole_eV": "How far joining raises the film's levels against the substrate's, from where a common vacuum level puts them."}, "search": ["the learned potential PET-MAD, with D3's dispersion, relaxed 32 placings of 2 pairs of endings, and has a work of separation of 0.68 J/m² for this one", "YScO₃ ends, before relaxing and in one cell of its face, in O₂, O at 0.3 Å, Y₂Sc₂ at 1.0 Å, O at 1.7 Å", "HgCdTe₂ ends, before relaxing and in one cell of its face, in CdTe, HgTe at 2.3 Å", "HgCdTe₂'s indices are on its ordered cell's axes, and its (100) is the (110) face of its parent zincblende"], "other_endings": ["in the same DFT with HgCdTe₂ ending in HgTe, CdTe at 2.3 Å, which ranks 0.18 J/m² behind: valence offset +1.82 eV, conduction offset −4.05 eV, dipole +0.27 eV and work of separation 0.46 J/m², with a bare ionisation energy of 5.20 eV for HgCdTe₂ and Hg–O nearest across (its joined cell's furthest atom, of Hg, moved 0.92 Å)"], "bonding": "shortest distance across 2.22 Å (Cd–O, the film's atom first); contacts within 1.17 times their covalent radii and 0.7 Å of both atoms' shortest: Cd–O 3.3 per nm² at 2.22–2.28 Å, Te–Sc 2.2 per nm² at 3.08–3.29 Å, Te–Y 2.2 per nm² at 3.18–3.29 Å", "structure": {"cell_A": [[0.0, 7.888, 0.0], [-11.43, 0.0, 0.0], [0.0, 0.0, 56.0]], "symbols": "O O O Y Sc Sc Y O O O O O O Y Sc Sc Y O O O O O O Y Sc Sc Y O O O O O O Y Sc Sc Y O O O O O O Y Sc Sc Y O O O O O O Y Sc Sc Y O O O O O O Y Sc Sc Y O O O O O O Y Sc Sc Y O O O O O O Y Sc Sc Y O O O O O O Y Sc Sc Y O O O O O O Y Sc Sc Y O O O O O O Y Sc Sc Y O O O O O O Y Sc Sc Y O O O O O O Y Sc Sc Y O O O Hg Te Cd Te Hg Te Cd Te Hg Te Cd Te Hg Te Cd Te Hg Te Cd Te Hg Te Cd Te Hg Te Cd Te Hg Te Cd Te Hg Te Cd Te Hg Te Cd Te Hg Te Cd Te Hg Te Cd Te Hg Te Cd Te Hg Te Cd Te Hg Te Cd Te", "substrate_atoms": 140, "positions_from_the_learned_potential_A": [[-3.63, 3.76, 7.55], [-3.62, 0.18, 7.55], [-5.39, 5.92, 7.82], [-2.64, 1.97, 8.29], [-5.49, 7.85, 8.34], [-5.49, 3.98, 8.34], [-3.11, 5.92, 8.32], [-0.37, 1.97, 8.59], [-1.65, 4.49, 9.41], [-1.65, 7.34, 9.41], [-4.63, 4.36, 10.1], [-4.63, 7.46, 10.1], [-3.18, 1.97, 10.37], [-0.36, 5.91, 10.88], [-2.81, 7.87, 11.04], [-2.81, 3.96, 11.04], [-5.33, 1.97, 11.15], [-2.52, 5.92, 11.74], [-1.1, 3.38, 12.08], [-1.1, 0.57, 12.08], [-3.96, 3.41, 12.72], [-3.96, 0.53, 12.72], [-5.39, 5.92, 13.04], [-2.49, 1.97, 13.64], [-5.71, 0.0, 13.74], [-5.71, 3.94, 13.74], [-3.22, 5.92, 13.84], [-0.33, 1.97, 14.44], [-1.76, 4.48, 14.77], [-1.76, 7.36, 14.77], [-4.61, 4.48, 15.42], [-4.61, 7.36, 15.42], [-3.18, 1.97, 15.75], [-0.36, 5.92, 16.35], [-2.86, 0.0, 16.45], [-2.86, 3.94, 16.45], [-5.35, 1.97, 16.55], [-2.53, 5.92, 17.15], [-1.1, 3.41, 17.47], [-1.1, 0.53, 17.47], [-3.96, 3.41, 18.13], [-3.96, 0.53, 18.13], [-5.39, 5.92, 18.46], [-2.49, 1.97, 19.05], [-5.71, 0.0, 19.16], [-5.71, 3.94, 19.16], [-3.22, 5.92, 19.26], [-0.33, 1.97, 19.86], [-1.76, 4.48, 20.18], [-1.76, 7.36, 20.18], [-4.57, 4.48, 20.81], [-4.55, 7.28, 20.78], [-3.21, 1.97, 21.18], [-0.35, 5.96, 21.73], [-2.9, 0.01, 21.85], [-2.89, 3.92, 21.86], [-5.39, 2.05, 22.02], [-2.51, 5.9, 22.53], [-1.19, 3.29, 23.0], [-1.07, 0.48, 22.86], [-4.01, 3.46, 23.6], [-4.06, 0.61, 23.52], [-5.41, 5.96, 24.13], [-2.6, 1.95, 24.49], [-5.93, 0.09, 24.46], [-6.12, 3.96, 24.59], [-3.15, 5.82, 24.58], [-11.26, 1.95, 25.38], [-1.94, 4.2, 25.52], [-2.01, 7.54, 25.23], [-9.34, 3.76, 7.55], [-9.34, 0.18, 7.55], [-11.1, 5.92, 7.82], [-8.35, 1.97, 8.29], [-11.21, 7.85, 8.34], [-11.21, 3.98, 8.34], [-8.82, 5.92, 8.32], [-6.08, 1.97, 8.59], [-7.37, 4.49, 9.41], [-7.36, 7.34, 9.41], [-10.35, 4.36, 10.1], [-10.34, 7.46, 10.1], [-8.9, 1.97, 10.37], [-6.07, 5.91, 10.88], [-8.53, 7.87, 11.04], [-8.53, 3.96, 11.04], [-11.05, 1.97, 11.15], [-8.23, 5.92, 11.74], [-6.82, 3.38, 12.08], [-6.82, 0.57, 12.08], [-9.67, 3.41, 12.72], [-9.67, 0.53, 12.72], [-11.1, 5.92, 13.04], [-8.21, 1.97, 13.64], [0.0, 0.0, 13.74], [0.0, 3.94, 13.74], [-8.94, 5.92, 13.84], [-6.04, 1.97, 14.44], [-7.47, 4.48, 14.77], [-7.47, 7.36, 14.77], [-10.33, 4.48, 15.42], [-10.33, 7.36, 15.42], [-8.9, 1.97, 15.75], [-6.08, 5.92, 16.35], [-8.57, 0.0, 16.45], [-8.57, 3.94, 16.45], [-11.07, 1.97, 16.55], [-8.25, 5.92, 17.15], [-6.82, 3.41, 17.47], [-6.82, 0.53, 17.47], [-9.67, 3.41, 18.13], [-9.67, 0.53, 18.13], [-11.1, 5.92, 18.46], [-8.21, 1.97, 19.05], [0.0, 0.0, 19.16], [0.0, 3.94, 19.16], [-8.94, 5.92, 19.26], [-6.04, 1.97, 19.86], [-7.47, 4.48, 20.18], [-7.47, 7.36, 20.18], [-10.33, 4.51, 20.82], [-10.34, 7.4, 20.85], [-8.87, 1.97, 21.17], [-6.09, 5.9, 21.79], [-8.55, 0.02, 21.86], [-8.58, 3.92, 21.87], [-11.06, 1.91, 21.98], [-8.31, 5.92, 22.5], [-6.68, 3.74, 22.65], [-6.66, 0.26, 22.64], [-9.86, 3.27, 23.42], [-9.68, 0.42, 23.59], [-11.13, 5.85, 23.97], [-8.71, 1.98, 24.91], [-0.18, 7.8, 24.6], [-0.13, 3.89, 24.56], [-8.9, 6.04, 24.57], [-6.41, 2.01, 24.8], [-8.05, 4.17, 25.21], [-7.67, 7.65, 25.47], [-3.62, 0.06, 47.65], [-2.45, 5.55, 48.45], [-3.28, 4.43, 46.0], [-2.31, 1.77, 45.9], [-3.34, 0.43, 43.61], [-2.36, 5.66, 43.6], [-3.32, 4.36, 41.29], [-2.34, 1.71, 41.29], [-3.34, 0.43, 38.98], [-2.36, 5.66, 38.97], [-3.32, 4.36, 36.65], [-2.34, 1.71, 36.66], [-3.34, 0.43, 34.34], [-2.36, 5.66, 34.34], [-3.32, 4.36, 32.02], [-2.34, 1.71, 32.02], [-3.61, 0.24, 29.99], [-2.2, 5.71, 29.87], [-2.76, 4.27, 27.62], [-2.89, 1.54, 27.58], [-7.43, 2.69, 47.65], [-6.26, 0.29, 48.45], [-7.09, 7.06, 46.0], [-6.12, 4.4, 45.9], [-7.15, 3.06, 43.61], [-6.17, 0.4, 43.6], [-7.13, 6.99, 41.29], [-6.15, 4.34, 41.29], [-7.15, 3.06, 38.98], [-6.17, 0.4, 38.97], [-7.13, 6.99, 36.65], [-6.15, 4.34, 36.66], [-7.15, 3.06, 34.34], [-6.17, 0.4, 34.34], [-7.13, 6.99, 32.02], [-6.15, 4.34, 32.02], [-6.86, 3.26, 29.48], [-6.37, 0.49, 29.7], [-7.45, 6.94, 27.56], [-5.63, 4.76, 27.46], [-11.24, 5.32, 47.65], [-10.07, 2.92, 48.45], [-10.9, 1.8, 46.0], [-9.93, 7.03, 45.9], [-10.96, 5.69, 43.61], [-9.98, 3.03, 43.6], [-10.94, 1.73, 41.29], [-9.96, 6.97, 41.29], [-10.96, 5.69, 38.98], [-9.98, 3.03, 38.97], [-10.94, 1.73, 36.65], [-9.96, 6.97, 36.66], [-10.96, 5.69, 34.34], [-9.98, 3.03, 34.34], [-10.94, 1.73, 32.02], [-9.96, 6.97, 32.02], [-10.81, 5.38, 29.9], [-9.87, 2.81, 29.49], [-0.11, 1.47, 27.6], [-10.31, 6.75, 27.38]], "relaxed_positions_A": [[-3.63, 3.76, 7.55], [-3.62, 0.18, 7.55], [-5.39, 5.92, 7.82], [-2.64, 1.97, 8.29], [-5.49, 7.85, 8.34], [-5.49, 3.98, 8.34], [-3.11, 5.92, 8.32], [-0.37, 1.97, 8.59], [-1.65, 4.49, 9.41], [-1.65, 7.34, 9.41], [-4.63, 4.36, 10.1], [-4.63, 7.46, 10.1], [-3.18, 1.97, 10.37], [-0.36, 5.91, 10.88], [-2.81, 7.87, 11.04], [-2.81, 3.96, 11.04], [-5.33, 1.97, 11.15], [-2.52, 5.92, 11.74], [-1.1, 3.38, 12.08], [-1.1, 0.57, 12.08], [-3.96, 3.41, 12.72], [-3.96, 0.53, 12.72], [-5.39, 5.92, 13.04], [-2.49, 1.97, 13.64], [-5.71, 0.0, 13.74], [-5.71, 3.94, 13.74], [-3.22, 5.92, 13.84], [-0.33, 1.97, 14.44], [-1.76, 4.48, 14.77], [-1.76, 7.36, 14.77], [-4.61, 4.48, 15.42], [-4.61, 7.36, 15.42], [-3.18, 1.97, 15.75], [-0.36, 5.92, 16.35], [-2.86, 0.0, 16.45], [-2.86, 3.94, 16.45], [-5.35, 1.97, 16.55], [-2.53, 5.92, 17.15], [-1.1, 3.41, 17.47], [-1.1, 0.53, 17.47], [-3.96, 3.41, 18.13], [-3.96, 0.53, 18.13], [-5.39, 5.92, 18.46], [-2.49, 1.97, 19.05], [-5.71, 0.0, 19.16], [-5.71, 3.94, 19.16], [-3.22, 5.92, 19.26], [-0.33, 1.97, 19.86], [-1.76, 4.48, 20.18], [-1.76, 7.36, 20.18], [-4.57, 4.48, 20.82], [-4.55, 7.28, 20.79], [-3.2, 1.97, 21.19], [-0.34, 5.96, 21.74], [-2.91, 0.0, 21.84], [-2.89, 3.93, 21.85], [-5.39, 2.05, 22.03], [-2.5, 5.9, 22.54], [-1.18, 3.29, 23.0], [-1.07, 0.49, 22.87], [-4.0, 3.48, 23.62], [-4.06, 0.61, 23.52], [-5.4, 5.96, 24.12], [-2.57, 1.94, 24.46], [-5.91, 0.09, 24.45], [-6.1, 3.96, 24.58], [-3.15, 5.81, 24.58], [-11.27, 1.94, 25.39], [-1.93, 4.2, 25.54], [-2.01, 7.54, 25.23], [-9.34, 3.76, 7.55], [-9.34, 0.18, 7.55], [-11.1, 5.92, 7.82], [-8.35, 1.97, 8.29], [-11.21, 7.85, 8.34], [-11.21, 3.98, 8.34], [-8.82, 5.92, 8.32], [-6.08, 1.97, 8.59], [-7.37, 4.49, 9.41], [-7.36, 7.34, 9.41], [-10.35, 4.36, 10.1], [-10.34, 7.46, 10.1], [-8.9, 1.97, 10.37], [-6.07, 5.91, 10.88], [-8.53, 7.87, 11.04], [-8.53, 3.96, 11.04], [-11.05, 1.97, 11.15], [-8.23, 5.92, 11.74], [-6.82, 3.38, 12.08], [-6.82, 0.57, 12.08], [-9.67, 3.41, 12.72], [-9.67, 0.53, 12.72], [-11.1, 5.92, 13.04], [-8.21, 1.97, 13.64], [0.0, 0.0, 13.74], [0.0, 3.94, 13.74], [-8.94, 5.92, 13.84], [-6.04, 1.97, 14.44], [-7.47, 4.48, 14.77], [-7.47, 7.36, 14.77], [-10.33, 4.48, 15.42], [-10.33, 7.36, 15.42], [-8.9, 1.97, 15.75], [-6.08, 5.92, 16.35], [-8.57, 0.0, 16.45], [-8.57, 3.94, 16.45], [-11.07, 1.97, 16.55], [-8.25, 5.92, 17.15], [-6.82, 3.41, 17.47], [-6.82, 0.53, 17.47], [-9.67, 3.41, 18.13], [-9.67, 0.53, 18.13], [-11.1, 5.92, 18.46], [-8.21, 1.97, 19.05], [0.0, 0.0, 19.16], [0.0, 3.94, 19.16], [-8.94, 5.92, 19.26], [-6.04, 1.97, 19.86], [-7.47, 4.48, 20.18], [-7.47, 7.36, 20.18], [-10.33, 4.51, 20.83], [-10.34, 7.4, 20.85], [-8.87, 1.97, 21.17], [-6.09, 5.9, 21.79], [-8.55, 0.02, 21.85], [-8.58, 3.93, 21.87], [-11.05, 1.92, 21.97], [-8.31, 5.92, 22.5], [-6.68, 3.74, 22.65], [-6.67, 0.27, 22.65], [-9.85, 3.28, 23.43], [-9.68, 0.41, 23.59], [-11.12, 5.85, 23.99], [-8.66, 1.98, 24.87], [-0.18, 7.81, 24.6], [-0.12, 3.88, 24.56], [-8.88, 6.04, 24.56], [-6.37, 2.01, 24.78], [-8.03, 4.17, 25.21], [-7.67, 7.66, 25.47], [-3.65, 0.09, 47.69], [-2.48, 5.58, 48.48], [-3.3, 4.45, 46.03], [-2.34, 1.79, 45.93], [-3.37, 0.45, 43.64], [-2.39, 5.68, 43.64], [-3.35, 4.38, 41.32], [-2.37, 1.74, 41.32], [-3.37, 0.45, 39.01], [-2.39, 5.68, 39.01], [-3.35, 4.38, 36.69], [-2.37, 1.74, 36.69], [-3.37, 0.45, 34.38], [-2.39, 5.68, 34.37], [-3.35, 4.38, 32.06], [-2.37, 1.74, 32.06], [-3.62, 0.28, 30.0], [-2.2, 5.74, 29.92], [-2.69, 4.27, 27.65], [-2.88, 1.54, 27.61], [-7.46, 2.72, 47.69], [-6.29, 0.32, 48.48], [-7.11, 7.08, 46.03], [-6.15, 4.42, 45.93], [-7.18, 3.08, 43.64], [-6.2, 0.43, 43.64], [-7.16, 7.01, 41.32], [-6.18, 4.37, 41.32], [-7.18, 3.08, 39.01], [-6.2, 0.43, 39.01], [-7.16, 7.01, 36.69], [-6.18, 4.37, 36.69], [-7.18, 3.08, 34.38], [-6.2, 0.43, 34.37], [-7.16, 7.01, 32.06], [-6.18, 4.37, 32.06], [-6.75, 3.3, 29.46], [-6.38, 0.51, 29.74], [-7.49, 6.97, 27.57], [-5.58, 4.86, 27.48], [-11.27, 5.35, 47.69], [-10.1, 2.95, 48.48], [-10.92, 1.82, 46.03], [-9.96, 7.05, 45.93], [-10.99, 5.71, 43.64], [-10.01, 3.05, 43.64], [-10.97, 1.75, 41.32], [-9.99, 7.0, 41.32], [-10.99, 5.71, 39.01], [-10.01, 3.05, 39.01], [-10.97, 1.75, 36.69], [-9.99, 7.0, 36.69], [-10.99, 5.71, 34.38], [-10.01, 3.05, 34.37], [-10.97, 1.75, 32.06], [-9.99, 7.0, 32.06], [-10.81, 5.38, 29.94], [-9.87, 2.82, 29.58], [-0.09, 1.5, 27.61], [-10.32, 6.76, 27.43]], "largest_force_eV_per_A": 0.069}, "run_times": ["structure search with the learned potential PET-MAD and D3 (200 atoms): 490 s on 16 vCPUs (Intel Xeon).", "r²SCAN+rVV10 potentials and edges of a bulk crystal in our DFT code, 2 runs (4 to 20 atoms): 4 to 13 s each on 16 vCPUs (AMD EPYC).", "HSE06 band edges of a bulk crystal in our DFT code (20 atoms): 14 s on 60 vCPUs (AMD EPYC).", "HSE06 band edges of a bulk crystal in our DFT code (4 atoms): 8 s on 16 vCPUs (AMD EPYC).", "r²SCAN+rVV10 relaxation of a slab in our DFT code, 5 runs (60 to 200 atoms): 51 to 2,691 s each on 16 vCPUs (AMD EPYC, Intel Xeon).", "r²SCAN+rVV10 single point of a slab in our DFT code, 5 runs (60 to 200 atoms): 45 to 529 s each on 16 vCPUs (AMD EPYC, Intel Xeon)."]}